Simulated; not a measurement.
{"series": "Adsorption of compounds of Al on bare α-Al₂O₃(0001), beyond DFT", "what_changes": "the ligands", "about": "These values are gathered from the members' own records, and the series may have further members that aren't given here. A pair of members is compared in the methods that have both. The methods disagree on it if two put it in opposite orders, each by more than any stated margin, and it's otherwise too close to tell if one is within that margin. Signs are counted likewise. A percentage is null where the mean size is within the margin. Agreement between methods doesn't show that they're right.", "quantities": [{"quantity": "adsorption energy, in eV", "methods_and_checks": ["Plane-wave PAW DFT, with one adsorbate in a periodic slab's cell. A learned potential proposed the poses, r²SCAN+rVV10 relaxed the best, and the other functionals took its lowest structure, which they relaxed again on metals and left as it was elsewhere, so another form may be lower in them. Each value is for the lowest structure found in which the adsorbate stays whole, counted from the clean slab and the free adsorbate, and is negative for binding. A member that reacted in every start, or in effect in its lowest structure, is missing. Reactions weren't searched for and no barrier was calculated, so a member with no remark on a lower product may be only metastable too. Members can also differ in their cell, as each one's coverage shows, and unlike surfaces in their slab's thickness and in how fully they're ended. The methods beyond DFT are single points on r²SCAN+rVV10's structures. The RPA takes the whole slab and PBEsol's orbitals, and rSE adds renormalised single excitations. A CCSD(T)-corrected value is RPA+rSE's on the slab, or failing that r²SCAN+rVV10's, plus CCSD(T)'s difference from it on a capped cluster."], "members": [{"member": "AlCl3", "note": "0.7 per nm²; Al bonded to the surface's O at 1.88 Å; counted from the monomer, though its vapour can be largely dimers; in r²SCAN+rVV10 its class is unchecked against measurements; in RPA+rSE its class is unchecked against measurements", "RPA+rSE": -5.44, "RPA": -5.31, "r²SCAN+rVV10": -5.7, "rev-vdW-DF2": -5.29, "RPBE-D3": -5.08, "HSE06-D3": -5.88, "ωB97M-V": -5.67}, {"member": "AlMe2Cl", "note": "0.7 per nm²; Al bonded to the surface's O at 1.86 Å; counted from the monomer, though its vapour can be largely dimers; in r²SCAN+rVV10 its class is unchecked against measurements; in RPA+rSE its class is unchecked against measurements", "RPA+rSE": -4.14, "RPA": -3.97, "r²SCAN+rVV10": -4.46, "rev-vdW-DF2": -4.02, "RPBE-D3": -3.88, "HSE06-D3": -4.56, "ωB97M-V": -4.36}, {"member": "AlMe3", "note": "0.7 per nm²; Al bonded to the surface's O at 1.91 Å; counted from the monomer, though its vapour can be largely dimers; the search also met a lower product of a reaction, at -4.42 eV in r²SCAN+rVV10; in r²SCAN+rVV10 its class is unchecked against measurements; in RPA+rSE its class is unchecked against measurements", "RPA+rSE": -3.6, "RPA": -3.43, "r²SCAN+rVV10": -3.96, "rev-vdW-DF2": -3.52, "RPBE-D3": -3.42, "HSE06-D3": -4.04, "ωB97M-V": -3.85}], "agreement": {"margin": 0.05, "all methods": {"on_each_member's_sign": {"agree": 3, "disagree": 0}, "on_each_pair's_order": {"agree": 3, "disagree": 0}}, "RPA against RPA+rSE": {"on_each_member's_sign": {"agree": 3, "disagree": 0}, "on_each_pair's_order": {"agree": 3, "disagree": 0}, "mean_difference": 0.157, "mean_absolute_difference_as_percent_of_the_mean_size": 3.6, "mean_absolute_difference_in_changes_between_members_as_percent_of_their_mean_size": 2.2}, "r²SCAN+rVV10 against RPA+rSE": {"on_each_member's_sign": {"agree": 3, "disagree": 0}, "on_each_pair's_order": {"agree": 3, "disagree": 0}, "mean_difference": -0.313, "mean_absolute_difference_as_percent_of_the_mean_size": 7.1, "mean_absolute_difference_in_changes_between_members_as_percent_of_their_mean_size": 5.4}, "rev-vdW-DF2 against RPA+rSE": {"on_each_member's_sign": {"agree": 3, "disagree": 0}, "on_each_pair's_order": {"agree": 3, "disagree": 0}, "mean_difference": 0.117, "mean_absolute_difference_as_percent_of_the_mean_size": 2.7, "mean_absolute_difference_in_changes_between_members_as_percent_of_their_mean_size": 3.8}, "RPBE-D3 against RPA+rSE": {"on_each_member's_sign": {"agree": 3, "disagree": 0}, "on_each_pair's_order": {"agree": 3, "disagree": 0}, "mean_difference": 0.267, "mean_absolute_difference_as_percent_of_the_mean_size": 6.1, "mean_absolute_difference_in_changes_between_members_as_percent_of_their_mean_size": 9.8}, "HSE06-D3 against RPA+rSE": {"on_each_member's_sign": {"agree": 3, "disagree": 0}, "on_each_pair's_order": {"agree": 3, "disagree": 0}, "mean_difference": -0.433, "mean_absolute_difference_as_percent_of_the_mean_size": 9.9, "mean_absolute_difference_in_changes_between_members_as_percent_of_their_mean_size": 1.1}, "ωB97M-V against RPA+rSE": {"on_each_member's_sign": {"agree": 3, "disagree": 0}, "on_each_pair's_order": {"agree": 3, "disagree": 0}, "mean_difference": -0.233, "mean_absolute_difference_as_percent_of_the_mean_size": 5.3, "mean_absolute_difference_in_changes_between_members_as_percent_of_their_mean_size": 1.6}}}]}